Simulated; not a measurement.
{"series": "Adsorption of ZrCl4 on α-Al₂O₃(1-102)", "what_changes": "how the surface is ended", "about": "These values are gathered from the members' own records, and the series may have further members that aren't given here. A pair of members is compared in the methods that have both. The methods disagree on it if two put it in opposite orders, each by more than any stated margin, and it's otherwise too close to tell if one is within that margin. Signs are counted likewise. A percentage is null where the mean size is within the margin. Agreement between methods doesn't show that they're right.", "quantities": [{"quantity": "adsorption energy, in eV", "methods_and_checks": ["Plane-wave PAW DFT, with one adsorbate in a periodic slab's cell. A learned potential proposed the poses, r²SCAN+rVV10 relaxed the best, and the other functionals took its lowest structure, which they relaxed again on metals and left as it was elsewhere, so another form may be lower in them. Each value is for the lowest structure found in which the adsorbate stays whole, counted from the clean slab and the free adsorbate, and is negative for binding. A member that reacted in every start, or in effect in its lowest structure, is missing. Reactions weren't searched for and no barrier was calculated, so a member with no remark on a lower product may be only metastable too. Members can also differ in their cell, as each one's coverage shows, and unlike surfaces in their slab's thickness and in how fully they're ended."], "members": [{"member": "bare α-Al₂O₃(1-102)", "note": "0.8 per nm²; Zr bonded to the surface's O at 2.11 Å; its class is unchecked against measurements", "r²SCAN+rVV10": -3.65, "rev-vdW-DF2": -3.21, "RPBE-D3": -3.05, "HSE06-D3": -4.0, "ωB97M-V": -3.83}, {"member": "fluorinated α-Al₂O₃(1-102), with 8.2 terminal F and 8.2 bridging F per nm²", "note": "0.8 per nm²; Zr bonded to the surface's F at 2.23 Å, with 1 Zr–Cl bond much stretched, with 2 Al–O and 1 Al–F bonds of the slab opened; counted from a metastable form of the clean slab; its class is unchecked against measurements; its own record has a doubt", "r²SCAN+rVV10": -1.92, "rev-vdW-DF2": -1.57, "RPBE-D3": -1.41, "HSE06-D3": -1.94, "ωB97M-V": -1.98}, {"member": "hydroxylated α-Al₂O₃(1-102), with 4.1 terminal OH and 4.1 bridging OH per nm²", "note": "0.8 per nm²; Zr bonded to the surface's O at 2.19 Å, hydrogen-bonded, with 1 O–H bond of the slab opened; counted from a metastable form of the clean slab; its class is unchecked against measurements", "r²SCAN+rVV10": -3.43, "rev-vdW-DF2": -2.85, "RPBE-D3": -2.65, "HSE06-D3": -3.76, "ωB97M-V": -3.66}], "agreement": {"margin": 0.05, "all methods": {"on_each_member's_sign": {"agree": 3, "disagree": 0}, "on_each_pair's_order": {"agree": 3, "disagree": 0}}, "rev-vdW-DF2 against r²SCAN+rVV10": {"on_each_member's_sign": {"agree": 3, "disagree": 0}, "on_each_pair's_order": {"agree": 3, "disagree": 0}, "mean_difference": 0.457, "mean_absolute_difference_as_percent_of_the_mean_size": 15.2, "mean_absolute_difference_in_changes_between_members_as_percent_of_their_mean_size": 13.3}, "RPBE-D3 against r²SCAN+rVV10": {"on_each_member's_sign": {"agree": 3, "disagree": 0}, "on_each_pair's_order": {"agree": 3, "disagree": 0}, "mean_difference": 0.63, "mean_absolute_difference_as_percent_of_the_mean_size": 21.0, "mean_absolute_difference_in_changes_between_members_as_percent_of_their_mean_size": 15.6}, "HSE06-D3 against r²SCAN+rVV10": {"on_each_member's_sign": {"agree": 3, "disagree": 0}, "on_each_pair's_order": {"agree": 3, "disagree": 0}, "mean_difference": -0.233, "mean_absolute_difference_as_percent_of_the_mean_size": 7.8, "mean_absolute_difference_in_changes_between_members_as_percent_of_their_mean_size": 19.1}, "ωB97M-V against r²SCAN+rVV10": {"on_each_member's_sign": {"agree": 3, "disagree": 0}, "on_each_pair's_order": {"agree": 3, "disagree": 0}, "mean_difference": -0.157, "mean_absolute_difference_as_percent_of_the_mean_size": 5.2, "mean_absolute_difference_in_changes_between_members_as_percent_of_their_mean_size": 9.8}}}]}